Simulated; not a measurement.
{"material": "Pca2₁ CoAsS(010) on Pnma CaZrO₃(010)", "family": "junctions of semiconductors and insulators", "design": {"substrate": "CaZrO3", "film": "CoAsS", "fit": 1}, "method": "One abrupt interface between two stoichiometric slabs in vacuum, at 0 K, with the film strained to the substrate. Indices are on the axes of each space group's standard setting. Each crystal was relaxed beforehand in r²SCAN+rVV10 in VASP. The learned potential PET-MAD ranked its faces and endings, and with D3 chose the arrangement, and but for magnetic metals and some other magnets set the film's thinning and inner displacements and each slab's far face, which DFT holds as they are. r²SCAN+rVV10 in our DFT code (PAW, 480 eV, dipole correction) relaxed up to 6 Å on each side of the interface, and the same atoms of each slab alone, for up to three pairs of endings. The values are those of the pair with the highest work of separation less the cost of its two cuts, which is the potential's less what the bare slabs gain in DFT. Band edges are those of the unstrained bulk crystals in HSE06, plus any spin–orbit shift from r²SCAN in VASP, lined up by the atoms' potentials in each slab's middle, and followed to the interface along any field there.", "check_against_measurements": {"summary": "The valence offsets were compared with published measurements on 103 pairs, whatever face was measured, and the conduction offsets on 40, many of them derived from measured gaps. They were 0.91 and 0.93 eV off (root mean square). Half of the valence offsets were within 0.38 eV, but 19 missed by over 1 eV, and the worst by 3.9 eV. Sorted afterwards, those with a face that is said to be made neutral by a partly filled plane, or with a warning of a field, did no better than predicting no change, and those with a gap of over 6 eV were about 1.2 eV off. The work and the dipole are unchecked. About a fifth of the library was added after this comparison: most of its magnets, ordered alloys and semimetals, every crystal of over 24 atoms, and those with Pr, Nd or a noble gas.", "properties": {"valence offset": {"bar": "missed, with a mean error in a change of 0.92 eV, against a bar of 0.35 and 1.76 for predicting no change", "least_change_taken_as_resolved": "0.95 eV"}, "conduction offset": {"bar": "missed, with a mean error in a change of 0.70 eV, against a bar of 0.35 and 1.42 for predicting no change", "least_change_taken_as_resolved": "0.95 eV"}}}, "warnings": ["Nothing tests how far the two crystals would react in time, or whether this interface could be grown. Other faces, endings or oxygen contents can give very different values."], "substrate": {"formula": "CaZrO3", "space_group": "Pnma", "lattice_lengths_A": [5.766, 7.999, 5.572], "face": "(010)", "cells_in_the_ending": 1, "outer_planes_before_relaxing": "O₂, Zr₂ at 0.5 Å, O₂ at 0.9 Å, Ca₂O₂ at 2.5 Å", "on_the_relaxed_bare_face": "each element's outermost atom lies at a depth of 0.0 Å for O, 0.4 Å for Zr and 2.2 Å for Ca", "hse06_gap_eV": 5.63, "r2scan_rvv10_gap_without_spin_orbit_coupling_eV": 4.57, "spin_orbit_coupling_included": true, "bare_ionisation_energy_eV": 7.04, "bare_electron_affinity_eV": 1.41}, "film": {"formula": "CoAsS", "space_group": "Pca2_1", "lattice_lengths_A": [5.544, 5.55, 5.539], "face": "(010)", "cells_in_the_ending": 1, "outer_planes_before_relaxing": "S₂, Co₂ at 0.6 Å, As₂ at 1.3 Å, As₂ at 2.8 Å", "on_the_relaxed_bare_face": "each element's outermost atom lies at a depth of 0.0 Å for S, 0.6 Å for Co and 1.1 Å for As", "note": "The lattice lengths are the unstrained crystal's, and the bare levels the strained film's.", "hse06_gap_eV": 1.78, "r2scan_rvv10_gap_without_spin_orbit_coupling_eV": 1.12, "spin_orbit_coupling_included": true, "bare_ionisation_energy_eV": 6.11, "bare_electron_affinity_eV": 4.33}, "fit": "1 cell of CoAsS(010) on 1 of CaZrO₃(010), with [001] along [001], in 32.1 Å² and 98 atoms; the film is strained by +4.0% and +0.6% in the plane and −0.6% along its normal", "values": {"valence_offset_eV": 1.36, "conduction_offset_eV": -2.48, "work_of_separation_J_per_m2": 0.88, "shortest_distance_across_A": 2.15, "interface_dipole_eV": 0.43, "alignment": "straddling (type I), with the lower conduction edge in CoAsS and the higher valence edge in CoAsS"}, "standard_errors": {}, "definitions": {"valence_offset_eV": "The film's valence edge less the substrate's.", "conduction_offset_eV": "The film's conduction edge less the substrate's.", "work_of_separation_J_per_m2": "The energy to part the interface into two relaxed slabs, with the film still strained.", "shortest_distance_across_A": "The shortest distance between an atom of the substrate and one of the film.", "interface_dipole_eV": "How far joining raises the film's levels against the substrate's, from where a common vacuum level puts them."}, "search": ["the learned potential PET-MAD, with D3's dispersion, relaxed 32 placings of 2 pairs of endings, and has a work of separation of 0.99 J/m² for this one", "CaZrO₃ ends, before relaxing and in one cell of its face, in O₂, Zr₂ at 0.5 Å, O₂ at 0.9 Å, Ca₂O₂ at 2.5 Å", "CoAsS ends, before relaxing and in one cell of its face, in S₂, Co₂ at 0.6 Å, As₂ at 1.3 Å, As₂ at 2.8 Å"], "other_endings": ["in the same DFT with CaZrO₃ ending in Ca₂O₂, O₂ at 1.5 Å, Zr₂ at 2.0 Å, O₂ at 2.5 Å, which ranks 0.11 J/m² behind: valence offset +1.24 eV, conduction offset −2.61 eV, dipole +1.50 eV and work of separation 0.78 J/m², with a bare ionisation energy of 5.85 eV for CaZrO₃ and S–Ca nearest across (its joined cell's furthest atom, of Ca, moved 0.40 Å)"], "bonding": "shortest distance across 2.15 Å (Co–O, the film's atom first); contacts within 1.17 times their covalent radii and 0.7 Å of both atoms' shortest: Co–O 3.1 per nm² at 2.15 Å, S–Zr 6.2 per nm² at 2.65–2.81 Å", "structure": {"cell_A": [[5.572, 0.0, 0.0], [0.0, 5.766, 0.0], [0.0, 0.0, 56.0]], "symbols": "Ca Ca O O O O Zr Zr O O Ca Ca O O O O Zr Zr O O Ca Ca O O O O Zr Zr O O Ca Ca O O O O Zr Zr O O Ca Ca O O O O Zr Zr O O S S Co Co As As As As Co Co S S S S Co Co As As As As Co Co S S S S Co Co As As As As Co Co S S S S Co Co As As As As Co Co S S", "substrate_atoms": 50, "positions_from_the_learned_potential_A": [[2.93, 0.35, 7.79], [5.43, 3.23, 7.79], [3.32, 2.58, 7.61], [5.04, 5.46, 7.61], [1.05, 1.76, 9.13], [1.74, 4.64, 9.13], [0.02, 0.01, 9.55], [2.77, 2.89, 9.55], [4.54, 3.95, 9.97], [3.82, 1.06, 9.97], [2.84, 5.46, 11.59], [5.51, 2.58, 11.59], [2.19, 3.13, 11.59], [0.6, 0.25, 11.59], [3.88, 1.15, 13.12], [4.48, 4.03, 13.12], [2.79, 2.88, 13.57], [0.0, 0.0, 13.57], [1.69, 4.61, 14.03], [1.1, 1.73, 14.03], [2.71, 0.3, 15.57], [0.08, 3.18, 15.57], [3.38, 2.64, 15.57], [4.97, 5.53, 15.57], [1.1, 1.73, 17.12], [1.69, 4.61, 17.12], [0.0, 0.0, 17.57], [2.79, 2.88, 17.57], [4.48, 4.03, 18.03], [3.88, 1.15, 18.03], [2.86, 5.46, 19.57], [5.5, 2.58, 19.57], [2.19, 3.12, 19.57], [0.6, 0.24, 19.57], [3.9, 1.19, 21.01], [4.43, 4.08, 21.17], [2.76, 2.82, 21.56], [0.01, 5.76, 21.57], [1.69, 4.64, 22.01], [1.02, 1.82, 21.85], [2.69, 0.02, 23.71], [0.02, 2.78, 23.67], [3.29, 2.49, 23.56], [5.05, 0.3, 23.57], [1.43, 1.34, 25.18], [1.2, 4.22, 25.08], [5.46, 5.76, 25.55], [2.79, 2.86, 25.51], [3.87, 4.54, 25.29], [4.35, 1.68, 26.37], [2.42, 0.21, 48.39], [5.2, 1.57, 48.39], [4.42, 5.33, 47.76], [1.64, 2.21, 47.75], [1.0, 4.51, 47.27], [3.79, 3.04, 47.27], [3.78, 0.16, 45.68], [0.99, 1.63, 45.68], [1.65, 5.17, 45.01], [4.44, 2.38, 45.01], [5.12, 4.52, 44.43], [2.34, 3.03, 44.43], [2.32, 0.13, 42.97], [5.11, 1.65, 42.98], [4.45, 5.25, 42.38], [1.66, 2.3, 42.37], [1.01, 4.52, 41.67], [3.8, 3.03, 41.67], [3.79, 0.14, 40.22], [1.01, 1.64, 40.22], [1.66, 5.19, 39.51], [4.45, 2.36, 39.51], [5.11, 4.54, 38.91], [2.32, 3.01, 38.91], [2.32, 0.13, 37.46], [5.11, 1.65, 37.46], [4.45, 5.25, 36.86], [1.66, 2.3, 36.86], [1.01, 4.52, 36.15], [3.8, 3.03, 36.15], [3.79, 0.14, 34.7], [1.01, 1.64, 34.7], [1.66, 5.19, 34.0], [4.45, 2.36, 34.0], [5.11, 4.54, 33.39], [2.32, 3.01, 33.4], [2.34, 0.14, 31.96], [5.12, 1.65, 31.94], [4.44, 5.26, 31.35], [1.65, 2.29, 31.35], [0.99, 4.51, 30.73], [3.81, 3.02, 30.63], [3.79, 0.16, 29.13], [0.97, 1.61, 29.13], [1.64, 5.15, 28.66], [4.41, 2.37, 28.46], [5.23, 4.52, 27.99], [2.35, 3.16, 28.08]], "relaxed_positions_A": [[2.93, 0.35, 7.79], [5.43, 3.23, 7.79], [3.32, 2.58, 7.61], [5.04, 5.46, 7.61], [1.05, 1.76, 9.13], [1.74, 4.64, 9.13], [0.02, 0.01, 9.55], [2.77, 2.89, 9.55], [4.54, 3.95, 9.97], [3.82, 1.06, 9.97], [2.84, 5.46, 11.59], [5.51, 2.58, 11.59], [2.19, 3.13, 11.59], [0.6, 0.25, 11.59], [3.88, 1.15, 13.12], [4.48, 4.03, 13.12], [2.79, 2.88, 13.57], [0.0, 0.0, 13.57], [1.69, 4.61, 14.03], [1.1, 1.73, 14.03], [2.71, 0.3, 15.57], [0.08, 3.18, 15.57], [3.38, 2.64, 15.57], [4.97, 5.53, 15.57], [1.1, 1.73, 17.12], [1.69, 4.61, 17.12], [0.0, 0.0, 17.57], [2.79, 2.88, 17.57], [4.48, 4.03, 18.03], [3.88, 1.15, 18.03], [2.86, 5.46, 19.57], [5.5, 2.58, 19.57], [2.19, 3.12, 19.57], [0.6, 0.24, 19.57], [3.91, 1.18, 21.03], [4.45, 4.06, 21.18], [2.77, 2.83, 21.55], [0.01, 5.75, 21.56], [1.66, 4.59, 22.05], [1.08, 1.76, 21.9], [2.67, 0.08, 23.69], [0.05, 2.83, 23.62], [3.33, 2.55, 23.58], [5.03, 0.28, 23.57], [1.41, 1.4, 25.18], [1.16, 4.25, 25.12], [5.45, 5.8, 25.53], [2.79, 2.91, 25.5], [3.78, 4.65, 25.4], [4.34, 1.73, 26.41], [2.36, 0.21, 48.41], [5.14, 1.57, 48.41], [4.36, 5.33, 47.78], [1.58, 2.21, 47.78], [0.94, 4.51, 47.29], [3.73, 3.03, 47.29], [3.72, 0.15, 45.71], [0.93, 1.62, 45.7], [1.59, 5.17, 45.03], [4.38, 2.37, 45.03], [5.06, 4.52, 44.45], [2.27, 3.02, 44.45], [2.26, 0.13, 43.0], [5.05, 1.65, 43.0], [4.39, 5.25, 42.4], [1.6, 2.3, 42.4], [0.95, 4.51, 41.69], [3.74, 3.02, 41.69], [3.73, 0.14, 40.24], [0.95, 1.63, 40.24], [1.6, 5.18, 39.53], [4.39, 2.36, 39.53], [5.05, 4.53, 38.93], [2.26, 3.01, 38.93], [2.26, 0.13, 37.48], [5.05, 1.65, 37.48], [4.39, 5.25, 36.88], [1.6, 2.3, 36.88], [0.95, 4.51, 36.17], [3.74, 3.02, 36.17], [3.73, 0.14, 34.72], [0.95, 1.63, 34.73], [1.6, 5.18, 34.02], [4.39, 2.36, 34.02], [5.05, 4.53, 33.41], [2.26, 3.01, 33.42], [2.27, 0.13, 31.97], [5.06, 1.65, 31.96], [4.39, 5.25, 31.35], [1.6, 2.3, 31.35], [0.93, 4.51, 30.73], [3.76, 3.01, 30.64], [3.76, 0.16, 29.13], [0.94, 1.61, 29.14], [1.61, 5.14, 28.67], [4.38, 2.37, 28.46], [5.2, 4.5, 28.01], [2.33, 3.13, 28.1]], "largest_force_eV_per_A": 0.074}, "run_times": ["structure search with the learned potential PET-MAD and D3 (98 atoms): 178 s on 16 vCPUs (AMD EPYC).", "r²SCAN+rVV10 potentials and edges of a bulk crystal in our DFT code, 2 runs (12 to 20 atoms): 6 to 11 s each on 16 vCPUs (AMD EPYC, Intel Xeon).", "HSE06 band edges of a bulk crystal in our DFT code (20 atoms): 22 s on 60 vCPUs (AMD EPYC).", "HSE06 band edges of a bulk crystal in our DFT code (12 atoms): 16 s on 16 vCPUs (AMD EPYC).", "r²SCAN+rVV10 relaxation of a slab in our DFT code, 5 runs (48 to 98 atoms): 44 to 1,081 s each on 16 vCPUs (AMD EPYC, Intel Xeon).", "r²SCAN+rVV10 single point of a slab in our DFT code, 5 runs (48 to 98 atoms): 16 to 99 s each on 16 vCPUs (AMD EPYC, Intel Xeon)."]}